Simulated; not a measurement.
{"property": "how strain changes a point defect's energies", "host": "crystalline InGaZnO4 with Ga and Zn ordered", "formula": "InGaZnO4", "defect": "an interstitial F", "symbol": "F_i", "method": "Plane-wave PAW DFT, in a supercell of 168 sites with one k-point away from Γ, Gaussian smearing of 0.01 eV and no symmetry, at 0 K and without vibrations, dispersion or spin–orbit coupling. Each charge starts from its own lowest site, structure and spin, which a search of many sites, rebonded shapes and random moves had found in r²SCAN and HSE06, without strain and with an older build. HSE06 relaxed the atoms to 0.005 eV/Å without strain, and to 0.01 at each strain of the series. DD-r²SCAN and r²SCAN each moved the atoms again, without strain. Each method has its own lattice and elastic constants, and its cutoff's middle is 510 eV in HSE06, 570 eV in DD-r²SCAN and 570 eV in r²SCAN. DD-r²SCAN is a dielectric-dependent global hybrid on r²SCAN, whose 24.7% of exact exchange is the inverse of r²SCAN's optical permittivity. Each relaxed cell was searched for lower electronic states, with an open shell's net spin held. A strained one starts from the unstrained structure and magnetic order, so another form may come lower under strain. Dipoles come from the stress less the perfect supercell's, averaged over the defect's own symmetry. Charged formation energies have Kumagai and Oba's correction, with r²SCAN's static permittivity and its slope in the strain. Their dipoles take the band edge's own slope, in place of the program's estimated offset.", "known_error": "Against measurements, and as a share of their mean size, HSE06 missed the volumes of 12 dopants in Si, Ge, GaAs and diamond by 20% on average, the pressure shifts of 16 levels in Si, Ge, GaAs and InP by 19%, and the traceless dipoles of 6 defects in Si and diamond by 26%, with every clear sign right. Most of those levels' shifts are largely the band's own. No other host was checked, and so no oxide or nitride.", "definitions": "Strain and stress are positive in tension. The conventional cell's a lies along x and its b in the plane of x and y, and tensors are listed as xx, yy, zz, yz, xz and xy. The elastic dipole is minus the formation energy's slope in the strain, with the atoms' chemical potentials fixed. The relaxation volume is that energy's slope in the pressure, where 1 Å³ is 6.24 meV/GPa. It's the crystal's change of volume at a fixed number of sites. An atom's listed neighbours are only its nearest, and may leave out bonds that are over about a tenth longer. A charged defect's values depend on where its electrons go, and have the Fermi level tied to the valence band's top unless they name the conduction band. Where a strain splits either edge, dipoles and slopes take its mean, while the series takes the highest valence state and the lowest conduction one. Under biaxial strain the crystal is a film on the named plane with a free face, and under uniaxial stress a bar along the named direction with free sides, both by linear elasticity. The values hold only for the printed form and its copies under the host's symmetry. Any form on an unlike site or along an unlike bond wasn't strained, though it can lie close in energy and have slopes of the other sign.", "notes": ["At the charge +1: The search met a lower arrangement of the same atoms, as another defect or with the host rebuilt, so this one is only metastable.", "By the search it can also take the charge +2, at which it wasn't strained.", "All the methods share a supercell and k-point that needn't have the host's symmetry. Where an unpaired electron has nearly equal orbitals to choose from, that can pick one or turn the dipole."], "host_crystal": {"space_group": "P2/m", "a_b_c_Å": {"HSE06": [5.751, 3.292, 8.862], "DD-r²SCAN": [5.718, 3.272, 8.774], "r²SCAN": [5.758, 3.296, 8.828]}, "β_in_HSE06_degrees": 103.1, "volume_per_atom_Å3": {"HSE06": 11.67, "DD-r²SCAN": 11.42, "r²SCAN": 11.65}, "bulk_modulus_GPa": {"HSE06": 171, "DD-r²SCAN": 189, "r²SCAN": 176}, "elastic_constants_in_HSE06_GPa": {"C11": 278, "C12": 146, "C13": 133, "C15": 8, "C22": 283, "C23": 132, "C25": -10, "C33": 206, "C35": 2, "C44": 73, "C46": -11, "C55": 71, "C66": 66}, "band_gap_eV": {"HSE06": 3.03, "DD-r²SCAN": 4.2, "r²SCAN": 1.79}, "gap_under_pressure_meV_per_GPa": {"HSE06": 23.1, "DD-r²SCAN": 23.0, "r²SCAN": 19.7}, "dipole_to_add_per_unit_charge_for_the_conduction_band_in_HSE06_eV": [6.1, 8.3, 1.0, 0.0, 0.0, 0.0]}, "states": [{"charge": 1, "net_spin_μB": 2, "structure_in_HSE06": {"point_group_within_0.04_Å": "1", "in_words": "One F lies between the sites, with 2 Zn at 1.92 to 2.02 Å, 1 Ga at 1.95 Å and 1 O at 2.30 Å. The host's other largest moves are O by 0.45 Å and O by 0.45 Å. The largest moments, in μB, are 0.62 on O, 0.49 on O, 0.42 on O and 0.27 on O.", "nearest_atoms_Å": ["F 0.00 0.00 0.00", "Zn -1.10 -1.58 -0.01", "Ga 1.93 0.22 0.07", "Zn -0.84 1.84 -0.02", "O 1.30 -1.85 0.42", "O -2.33 0.11 0.54", "O 1.99 -3.17 2.23", "O -3.72 0.12 2.33"]}, "Bader_charges_and_volumes_in_HSE06": "F -0.77 e and 9.9 Å³; the perfect host's Ga +1.99 e and 8.0 Å³; the perfect host's In +1.98 e and 11.6 Å³; the perfect host's O -1.33 e and 13.1 Å³; the perfect host's Zn +1.35 e and 9.8 Å³", "elastic_dipole_eV": {"HSE06": [15.9, 15.2, 12.8, 1.6, 2.0, 1.1], "DD-r²SCAN": [17.4, 16.6, 13.8, 1.4, 1.9, 1.0], "r²SCAN": [12.6, 14.1, 8.8, 0.2, 1.9, 0.1]}, "relaxation_volume_Å3": {"HSE06": 13.2, "DD-r²SCAN": 13.1, "r²SCAN": 10.2}, "relaxation_volume_with_the_Fermi_level_at_the_conduction_band_Å3": {"HSE06": 16.9, "DD-r²SCAN": 16.8, "r²SCAN": 13.4}, "slopes_of_the_formation_energy": {"meV_per_%_of_biaxial_strain": {"(0 0 1)": {"HSE06": -148, "DD-r²SCAN": -171, "r²SCAN": -160}}, "meV_per_%_of_strain_under_uniaxial_stress": {"[1 0 0]": {"HSE06": -52, "DD-r²SCAN": -58, "r²SCAN": -39}}}}, {"charge": 0, "net_spin_μB": 1, "structure_in_HSE06": {"point_group_within_0.04_Å": "1", "in_words": "One F lies between the sites, with 2 Zn at 1.93 Å, 1 Ga at 2.04 Å and 1 O at 2.31 Å. The host's other largest moves are O by 0.52 Å. The largest moments, in μB, are 0.54 on O and 0.37 on O.", "nearest_atoms_Å": ["F 0.00 0.00 0.00", "Zn -0.62 -1.83 0.07", "Zn -0.64 1.82 0.07", "Ga 2.03 0.01 0.15", "O -2.19 0.04 0.72", "O -3.57 0.01 2.46"]}, "Bader_charges_and_volumes_in_HSE06": "F -0.78 e and 9.9 Å³", "elastic_dipole_eV": {"HSE06": [13.3, 15.0, 8.7, 0.1, 2.0, 0.0], "DD-r²SCAN": [13.5, 15.6, 8.6, 0.1, 2.1, 0.1], "r²SCAN": [12.3, 14.3, 7.9, 0.1, 2.0, 0.0]}, "relaxation_volume_Å3": {"HSE06": 10.6, "DD-r²SCAN": 9.9, "r²SCAN": 9.8}, "slopes_of_the_formation_energy": {"meV_per_%_of_biaxial_strain": {"(0 0 1)": {"HSE06": -172, "DD-r²SCAN": -186, "r²SCAN": -171}}, "meV_per_%_of_strain_under_uniaxial_stress": {"[1 0 0]": {"HSE06": -45, "DD-r²SCAN": -43, "r²SCAN": -39}}}}, {"charge": -1, "net_spin_μB": 0, "structure_in_HSE06": {"point_group_within_0.1_Å": "m", "in_words": "One F lies between the sites, with 1 Ga at 1.95 Å and 2 Zn at 2.01 Å.", "nearest_atoms_Å": ["F 0.00 0.00 0.00", "Ga 1.82 0.00 0.69", "Zn -0.96 -1.64 0.65", "Zn -0.96 1.64 0.64"]}, "Bader_charges_and_volumes_in_HSE06": "F -0.81 e and 9.4 Å³", "elastic_dipole_eV": {"HSE06": [9.8, 13.4, 2.5, 0.0, 0.0, 0.0], "DD-r²SCAN": [9.9, 13.7, 2.1, 0.0, 0.0, 0.0], "r²SCAN": [9.0, 12.5, 1.5, 0.0, 0.2, 0.0]}, "relaxation_volume_Å3": {"HSE06": 6.4, "DD-r²SCAN": 5.9, "r²SCAN": 5.8}, "relaxation_volume_with_the_Fermi_level_at_the_conduction_band_Å3": {"HSE06": 2.7, "DD-r²SCAN": 2.3, "r²SCAN": 2.7}, "slopes_of_the_formation_energy": {"meV_per_%_of_biaxial_strain": {"(0 0 1)": {"HSE06": -199, "DD-r²SCAN": -211, "r²SCAN": -197}}, "meV_per_%_of_strain_under_uniaxial_stress": {"[1 0 0]": {"HSE06": -45, "DD-r²SCAN": -44, "r²SCAN": -41}}}}], "levels": [{"transition": "(+1/0)", "notes": ["In r²SCAN it lies outside the gap."], "above_the_valence_band_eV": {"HSE06": 0.45, "DD-r²SCAN": 0.99, "r²SCAN": -0.12}, "growth_of_its_distance_from_the_valence_band_meV_per_GPa": {"HSE06": -17, "DD-r²SCAN": -20, "r²SCAN": -3}, "growth_of_its_distance_from_the_conduction_band_meV_per_GPa": {"HSE06": 40, "DD-r²SCAN": 43, "r²SCAN": 22}}, {"transition": "(0/-1)", "above_the_valence_band_eV": {"HSE06": 0.95, "DD-r²SCAN": 1.47, "r²SCAN": 0.14}, "growth_of_its_distance_from_the_valence_band_meV_per_GPa": {"HSE06": -26, "DD-r²SCAN": -24, "r²SCAN": -25}, "growth_of_its_distance_from_the_conduction_band_meV_per_GPa": {"HSE06": 49, "DD-r²SCAN": 47, "r²SCAN": 44}}], "agreement_of_the_methods": "Each of the defect's volumes and slopes has 3 methods. Of the 15 that aren't close to zero, they agree on every sign, and their range is a median 12% of the largest size. They agree on the order of the charges' volumes.", "series_in_HSE06": {"hydrostatic_pressure": {"volume_change_%": [-1.5, 0.0, 1.5], "pressure_GPa": [2.68, 0.0, -2.45], "band_gap_eV": [3.092, 3.032, 2.974], "charge_+1": {"change_in_formation_energy_meV": [211, 0, -209], "the_same_at_the_conduction_band_meV": [271, 0, -268], "mean_distance_from_F_to_its_2_nearest_Zn_Å": [1.965, 1.973, 1.983]}, "charge_0": {"change_in_formation_energy_meV": [169, 0, -170], "mean_distance_from_F_to_its_2_nearest_Zn_Å": [1.928, 1.932, 1.937]}, "charge_-1": {"change_in_formation_energy_meV": [100, 0, -105], "mean_distance_from_F_to_its_1_nearest_Ga_Å": [1.953, 1.95, 1.948]}, "(+1/0)_above_the_valence_band_eV": [0.413, 0.455, 0.494], "(0/-1)_above_the_valence_band_eV": [0.879, 0.948, 1.013]}, "biaxial_strain_on_(0 0 1)": {"strain_%": [-2.0, -1.0, 0.0, 1.0, 2.0], "stress_GPa": [-5.47, -2.64, 0.0, 2.47, 4.77], "volume_change_per_unit_strain": 0.71, "band_gap_eV": [3.303, 3.166, 3.032, 2.904, 2.783], "rise_of_the_valence_top_beyond_its_mean_slope_meV": [0, 0, 0, -1, -5], "charge_+1": {"change_in_formation_energy_meV": [326, 158, 0, -145, -278], "the_same_at_the_conduction_band_meV": [596, 291, 0, -273, -528], "mean_distance_from_F_to_its_2_nearest_Zn_Å": [1.945, 1.958, 1.973, 1.991, 2.008]}, "charge_0": {"change_in_formation_energy_meV": [356, 176, 0, -168, -327], "mean_distance_from_F_to_its_2_nearest_Zn_Å": [1.913, 1.92, 1.932, 1.946, 1.962]}, "charge_-1": {"change_in_formation_energy_meV": [376, 194, 0, -202, -411], "mean_distance_from_F_to_its_1_nearest_Ga_Å": [1.958, 1.955, 1.95, 1.943, 1.936]}, "(+1/0)_above_the_valence_band_eV": [0.486, 0.473, 0.455, 0.432, 0.406], "(0/-1)_above_the_valence_band_eV": [0.968, 0.966, 0.948, 0.913, 0.864]}, "uniaxial_stress_along_[1 0 0]": {"strain_%": [-1.0, 0.0, 1.0], "stress_GPa": [-1.73, 0.0, 1.7], "volume_change_per_unit_strain": 0.24, "band_gap_eV": [3.063, 3.032, 3.002], "charge_+1": {"change_in_formation_energy_meV": [52, 0, -54], "the_same_at_the_conduction_band_meV": [82, 0, -85], "mean_distance_from_F_to_its_2_nearest_Zn_Å": [1.974, 1.973, 1.975]}, "charge_0": {"change_in_formation_energy_meV": [45, 0, -44], "mean_distance_from_F_to_its_2_nearest_Zn_Å": [1.935, 1.932, 1.93]}, "charge_-1": {"change_in_formation_energy_meV": [46, 0, -44], "mean_distance_from_F_to_its_1_nearest_Ga_Å": [1.944, 1.95, 1.957]}, "(+1/0)_above_the_valence_band_eV": [0.448, 0.455, 0.465], "(0/-1)_above_the_valence_band_eV": [0.948, 0.948, 0.948]}}, "run_times": ["HSE06 relaxation and search for lower states of the perfect supercell, in the DFT code (168 atoms): 39 s on one H100.", "HSE06 relaxation and search for lower states, in the DFT code, 3 runs (169 atoms): 35 to 59 s each on one H200.", "HSE06 relaxations and searches for lower states under strain of the perfect supercell, in the DFT code, 3 runs (168 atoms): 62 to 110 s each on one H200.", "HSE06 relaxations and searches for lower states under strain, in the DFT code, 3 runs (169 atoms): 238 to 270 s each on one H200.", "DD-r²SCAN relaxation and search for lower states of the perfect supercell, in the DFT code (168 atoms): 48 s on one H200.", "DD-r²SCAN relaxation and search for lower states, in the DFT code, 3 runs (169 atoms): 42 to 103 s each on one H200.", "r²SCAN relaxation and search for lower states of the perfect supercell, in the DFT code (168 atoms): 88 s on 16 vCPUs (AMD EPYC).", "r²SCAN relaxation and search for lower states, in the DFT code, 3 runs (169 atoms): 77 to 297 s each on 16 vCPUs (AMD EPYC)."]}